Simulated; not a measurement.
{"series": "Competing phases: perovskite CaTiO₃ with 2 M for Ca and 2 Ta for Ti in 8 formula units, with its cations in a quasi-random order, stress-free", "what_changes": "M", "about": "These values are gathered from the members' own records, and the series may have further members that aren't given here. A pair of members is compared in the methods that have both. The methods disagree on it if two put it in opposite orders, each by more than any stated margin, and it's otherwise too close to tell if one is within that margin. Signs are counted likewise. A percentage is null where the mean size is within the margin. Agreement between methods doesn't show that they're right.", "quantities": [{"quantity": "its energy over the compounds into which it could split, in meV per formula unit", "methods_and_checks": ["DFT in VASP at 0 K, in small ordered cells, from structures that the learned potential PET-MAD proposed. Each functional has its own relaxations, but for HSE06, which is on the r²SCAN+rVV10 structures. For such cells it has no check against measurements. A doped cell is one arrangement in one shape of cell, either of which can decide the sign of a change."], "members": [{"member": "K", "note": "As the cell repeats, its added K and Ta atoms form endless rows of sites under 4 Å apart. ", "r²SCAN+rVV10": 113.4, "PBEsol": 110.0, "LDA": 125.9, "HSE06": 99.2}, {"member": "Na", "note": "As the cell repeats, its added Na and Ta atoms form endless rows of sites under 4 Å apart. ", "r²SCAN+rVV10": 39.4, "PBEsol": 36.5, "LDA": 41.8, "HSE06": 31.3}], "agreement": {"margin": 1.5, "all methods": {"on_each_member's_sign": {"agree": 2, "disagree": 0}, "on_each_pair's_order": {"agree": 1, "disagree": 0}}, "PBEsol against r²SCAN+rVV10": {"on_each_member's_sign": {"agree": 2, "disagree": 0}, "on_each_pair's_order": {"agree": 1, "disagree": 0}, "mean_difference": -3.15, "mean_absolute_difference_as_percent_of_the_mean_size": 4.1, "mean_absolute_difference_in_changes_between_members_as_percent_of_their_mean_size": 0.7}, "LDA against r²SCAN+rVV10": {"on_each_member's_sign": {"agree": 2, "disagree": 0}, "on_each_pair's_order": {"agree": 1, "disagree": 0}, "mean_difference": 7.45, "mean_absolute_difference_as_percent_of_the_mean_size": 9.8, "mean_absolute_difference_in_changes_between_members_as_percent_of_their_mean_size": 13.6}, "HSE06 against r²SCAN+rVV10": {"on_each_member's_sign": {"agree": 2, "disagree": 0}, "on_each_pair's_order": {"agree": 1, "disagree": 0}, "mean_difference": -11.2, "mean_absolute_difference_as_percent_of_the_mean_size": 14.6, "mean_absolute_difference_in_changes_between_members_as_percent_of_their_mean_size": 8.2}}}]}